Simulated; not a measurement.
{"series": "Wet etching by H₂F₃⁻, with 3 further water molecules: Si–SiH₃, with H or SiH₃ on the centre", "what_changes": "the number of SiH₃ groups on the centre", "about": "These values are gathered from the members' own records, and the series may have further members that aren't given here. A pair of members is compared in the methods that have both. The methods disagree on it if two put it in opposite orders, each by more than any stated margin, and it's otherwise too close to tell if one is within that margin. Signs are counted likewise. A percentage is null where the mean size is within the margin. Agreement between methods doesn't show that they're right.", "quantities": [{"quantity": "the free-energy barrier at 25 °C, in kJ/mol, as the largest rise from the separate reactants, their complex or an intermediate", "methods_and_checks": ["Each cluster is a free molecule, whose name gives the bond that breaks after a dash, or as atoms 1 and 2 of its SMILES, and one step's rate isn't a film's etch rate. The functionals' values are def2-TZVPD single points by PySCF 2.15.1, in SMD water unless another continuum is named, on B3LYP-D4's structures, which a learned potential proposed, and with B3LYP-D4's vibrations. Any CCSD(T) is Psi4 1.11's DLPNO, with MP2's correction to the basis limit and ωB97M-V's solvation. The separate reactants are the cluster alone, and the etchant with its waters, each at 1 mol/L but for water, which is pure. Every method's barrier is along the path whose top is the lowest found by ωB97M-V, though it may start from a minimum beside that path, and every method's highest free energy is on that same path, which needn't be the lowest by the other methods. These calculations missed their check against measurements. ωB97M-V's barriers are 13 kJ/mol (17%) off on average for molecules in water, and order 49 of 53 clearly different pairs rightly, but its differences are about as far off as the measured ones are large. Against films' etch rates it's 27 kJ/mol (30%) off for Si, Ge and their compounds, and 44 (54%) too low for metals' oxides. It orders only 24 of 35 clear pairs of films rightly, and wrongly makes nitride faster than silica in dilute HF, and Ge slower than Si in H₂O₂."], "members": [{"member": "SiH₃–SiH₃", "note": "Associative.", "ωB97M-V": 89.8, "PBE0-D3(BJ)": 95.9, "r²SCAN-D4": 86.3, "LC-ωPBE-D3(BJ)": 107.3, "CCSD(T)": 103.6, "ωB97M-V in C-PCM": 98.6}, {"member": "SiH₂(SiH₃)–SiH₃", "note": "Associative.", "ωB97M-V": 100.3, "PBE0-D3(BJ)": 107.0, "r²SCAN-D4": 97.1, "LC-ωPBE-D3(BJ)": 115.8, "CCSD(T)": 117.5, "ωB97M-V in C-PCM": 107.3}, {"member": "SiH(SiH₃)₂–SiH₃", "note": "Associative.", "ωB97M-V": 111.2, "PBE0-D3(BJ)": 119.7, "r²SCAN-D4": 110.4, "LC-ωPBE-D3(BJ)": 128.8, "ωB97M-V in C-PCM": 122.0}], "agreement": {"margin": 4.0, "all methods": {"on_each_member's_sign": {"agree": 3, "disagree": 0}, "on_each_pair's_order": {"agree": 3, "disagree": 0}}, "PBE0-D3(BJ) against ωB97M-V": {"on_each_member's_sign": {"agree": 3, "disagree": 0}, "on_each_pair's_order": {"agree": 3, "disagree": 0}, "mean_difference": 7.1, "mean_absolute_difference_as_percent_of_the_mean_size": 7.1, "mean_absolute_difference_in_changes_between_members_as_percent_of_their_mean_size": 11.2}, "r²SCAN-D4 against ωB97M-V": {"on_each_member's_sign": {"agree": 3, "disagree": 0}, "on_each_pair's_order": {"agree": 3, "disagree": 0}, "mean_difference": -2.5, "mean_absolute_difference_as_percent_of_the_mean_size": 2.5, "mean_absolute_difference_in_changes_between_members_as_percent_of_their_mean_size": 12.6}, "LC-ωPBE-D3(BJ) against ωB97M-V": {"on_each_member's_sign": {"agree": 3, "disagree": 0}, "on_each_pair's_order": {"agree": 3, "disagree": 0}, "mean_difference": 16.9, "mean_absolute_difference_as_percent_of_the_mean_size": 16.8, "mean_absolute_difference_in_changes_between_members_as_percent_of_their_mean_size": 9.8}, "ωB97M-V in C-PCM against ωB97M-V": {"on_each_member's_sign": {"agree": 3, "disagree": 0}, "on_each_pair's_order": {"agree": 3, "disagree": 0}, "mean_difference": 8.87, "mean_absolute_difference_as_percent_of_the_mean_size": 8.8, "mean_absolute_difference_in_changes_between_members_as_percent_of_their_mean_size": 17.8}, "CCSD(T) against ωB97M-V": {"on_each_member's_sign": {"agree": 2, "disagree": 0}, "on_each_pair's_order": {"agree": 1, "disagree": 0}, "mean_difference": 15.5, "mean_absolute_difference_as_percent_of_the_mean_size": 16.3, "mean_absolute_difference_in_changes_between_members_as_percent_of_their_mean_size": 32.4}}}, {"quantity": "the path's highest free energy above the separate reactants at 25 °C, in kJ/mol", "methods_and_checks": ["Each cluster is a free molecule, whose name gives the bond that breaks after a dash, or as atoms 1 and 2 of its SMILES, and one step's rate isn't a film's etch rate. The functionals' values are def2-TZVPD single points by PySCF 2.15.1, in SMD water unless another continuum is named, on B3LYP-D4's structures, which a learned potential proposed, and with B3LYP-D4's vibrations. Any CCSD(T) is Psi4 1.11's DLPNO, with MP2's correction to the basis limit and ωB97M-V's solvation. The separate reactants are the cluster alone, and the etchant with its waters, each at 1 mol/L but for water, which is pure. Every method's barrier is along the path whose top is the lowest found by ωB97M-V, though it may start from a minimum beside that path, and every method's highest free energy is on that same path, which needn't be the lowest by the other methods. These calculations missed their check against measurements. ωB97M-V's barriers are 13 kJ/mol (17%) off on average for molecules in water, and order 49 of 53 clearly different pairs rightly, but its differences are about as far off as the measured ones are large. Against films' etch rates it's 27 kJ/mol (30%) off for Si, Ge and their compounds, and 44 (54%) too low for metals' oxides. It orders only 24 of 35 clear pairs of films rightly, and wrongly makes nitride faster than silica in dilute HF, and Ge slower than Si in H₂O₂."], "members": [{"member": "SiH₃–SiH₃", "ωB97M-V": 89.8, "PBE0-D3(BJ)": 95.9, "r²SCAN-D4": 86.3, "LC-ωPBE-D3(BJ)": 107.3, "CCSD(T)": 103.6, "ωB97M-V in C-PCM": 98.6}, {"member": "SiH₂(SiH₃)–SiH₃", "ωB97M-V": 100.3, "PBE0-D3(BJ)": 107.0, "r²SCAN-D4": 97.1, "LC-ωPBE-D3(BJ)": 115.8, "CCSD(T)": 117.5, "ωB97M-V in C-PCM": 107.3}, {"member": "SiH(SiH₃)₂–SiH₃", "ωB97M-V": 111.2, "PBE0-D3(BJ)": 119.7, "r²SCAN-D4": 110.4, "LC-ωPBE-D3(BJ)": 128.8, "ωB97M-V in C-PCM": 122.0}], "agreement": {"margin": 4.0, "all methods": {"on_each_member's_sign": {"agree": 3, "disagree": 0}, "on_each_pair's_order": {"agree": 3, "disagree": 0}}, "PBE0-D3(BJ) against ωB97M-V": {"on_each_member's_sign": {"agree": 3, "disagree": 0}, "on_each_pair's_order": {"agree": 3, "disagree": 0}, "mean_difference": 7.1, "mean_absolute_difference_as_percent_of_the_mean_size": 7.1, "mean_absolute_difference_in_changes_between_members_as_percent_of_their_mean_size": 11.2}, "r²SCAN-D4 against ωB97M-V": {"on_each_member's_sign": {"agree": 3, "disagree": 0}, "on_each_pair's_order": {"agree": 3, "disagree": 0}, "mean_difference": -2.5, "mean_absolute_difference_as_percent_of_the_mean_size": 2.5, "mean_absolute_difference_in_changes_between_members_as_percent_of_their_mean_size": 12.6}, "LC-ωPBE-D3(BJ) against ωB97M-V": {"on_each_member's_sign": {"agree": 3, "disagree": 0}, "on_each_pair's_order": {"agree": 3, "disagree": 0}, "mean_difference": 16.9, "mean_absolute_difference_as_percent_of_the_mean_size": 16.8, "mean_absolute_difference_in_changes_between_members_as_percent_of_their_mean_size": 9.8}, "ωB97M-V in C-PCM against ωB97M-V": {"on_each_member's_sign": {"agree": 3, "disagree": 0}, "on_each_pair's_order": {"agree": 3, "disagree": 0}, "mean_difference": 8.87, "mean_absolute_difference_as_percent_of_the_mean_size": 8.8, "mean_absolute_difference_in_changes_between_members_as_percent_of_their_mean_size": 17.8}, "CCSD(T) against ωB97M-V": {"on_each_member's_sign": {"agree": 2, "disagree": 0}, "on_each_pair's_order": {"agree": 1, "disagree": 0}, "mean_difference": 15.5, "mean_absolute_difference_as_percent_of_the_mean_size": 16.3, "mean_absolute_difference_in_changes_between_members_as_percent_of_their_mean_size": 32.4}}}]}